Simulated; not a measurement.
{"formula": "YNi4Sn6", "space_group": "I-42m", "property": "Bader charges", "method": {"name": "r²SCAN, with Bader's analysis of the density", "program": "our DFT code", "known_error": "In our tests on over 100 crystals, our DFT code's and VASP's mean charges of an element differed by 0.01 e in the median, and by about 0.3 e at most, in perchlorates, where our DFT code's match a calculation with all the electrons."}, "notes": ["A Bader charge is not an oxidation state: in a salt it's usually smaller, and in an alloy it also counts how the atoms share the space.", "Our own script averages the atoms' charges, and gives any maximum of the density on a bond between two like atoms of a non-metal or metalloid to those atoms.", "Electrons between the atoms, as in an electride, count as an atom's unless the density has a maximum there.", "The values leave out spin–orbit coupling."], "structure": {"cell": {"a": 6.764, "c": 9.324}, "sites": [["Y", "2a", 0, 0, 0], ["Ni", "8i", 0.1766, 0.1766, 0.4284], ["Sn", "4c", 0, 0.5, 0], ["Sn", "8i", 0.1729, 0.1729, 0.7073]], "relaxed_in": "r²SCAN", "starting_structure": "a guess, made by putting other elements into a structure that a learned potential had relaxed, and scaling its cell"}, "values": {"mean_charges_e": {"Y": 1.62, "Ni": -0.45, "Sn": 0.03}, "mean_basin_volumes_Å3": {"Y": 16.6, "Ni": 14.3, "Sn": 23.2}}, "ground_state": {"method": "r²SCAN", "program": "our DFT code", "energy_above_hull_meV_per_atom": 89, "magnetic_order": "none"}, "run_times": {"this_property": ["Our DFT code, r²SCAN single point with Bader charges (11 atoms, 432 k-points): 43 s on 4 vCPUs (AMD EPYC)."]}}